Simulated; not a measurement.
{"formula": "Ba3Pd7Al2", "space_group": "R-3m", "property": "orbital make-up of the electronic states", "method": {"name": "r²SCAN, with Löwdin's projections of the states", "program": "our DFT code", "known_error": "In our tests on 61 crystals, our DFT code and VASP agreed within 0.05 eV on a centre and 1 point on a share nine times in ten, but another choice of orbitals often changes a share by 10 to 60% of itself, and typically moves a centre by 0.1 eV, or by 0.3 for an early metal's d and 0.7 for a metal's p."}, "notes": ["Our DFT code projects the states on free atoms' orbitals, made orthogonal by Löwdin's method, and our own script averages over energy, so counts and shares are approximate.", "A shell's centre is the mean energy of the middle 80% of its filled states, over all its element's atoms, and its marks are the means around their 10% and 90% points. Its count includes its share of the bonds, so a formally empty shell has one too.", "Energies are from the Fermi level, and states are counted down to −12 eV, or −17 for Ba 5p and Al 3p. A shell may have gaps between its marks, so its centre is a mean and needn't be a level. Weight in a distant band can pull a mark far out, and the centre too.", "Densities of states are of both spins, and are converged to about 5%, except beside narrow peaks and in dips. Those at the Fermi level are averaged over about 0.1 eV, so beside a steep edge they take in its tail.", "The rest of the states lies in shells that aren't named, such as most elements' outer s, or in no orbital, as between the atoms. Most metals' empty p shells aren't projected on, so their neighbours' counts and shares take in part of that weight.", "The empty d shell of Ba is projected on for the shares, and not for the counts.", "The d shell of Ba is wide enough to take in part of the neighbours' states, so its weight at the Fermi level can be too high.", "These states are calculated without spin–orbit coupling, which would split Ba 5p."], "structure": {"cell": {"a": 5.785, "c": 25.666}, "sites": [["Ba", "3a", 0, 0, 0], ["Ba", "6c", 0, 0, 0.1406], ["Pd", "3b", 0, 0, 0.5], ["Pd", "18h", 0.1635, 0.8365, 0.4072], ["Al", "6c", 0, 0, 0.3312]], "relaxed_in": "r²SCAN", "starting_structure": "a guess, made by putting other elements into a structure that a learned potential had relaxed, and scaling its cell"}, "values": {"filled_shells": {"Ba 5p": {"electrons_per_atom": 5.9, "centre_eV": -13.89, "lower_mark_eV": -14.5, "upper_mark_eV": -12.7}, "Pd 4d": {"electrons_per_atom": 9.5, "centre_eV": -3.05, "lower_mark_eV": -4.4, "upper_mark_eV": -1.8}, "Al 3p": {"electrons_per_atom": 2.2, "centre_eV": -3.38, "lower_mark_eV": -6.7, "upper_mark_eV": -0.4}}, "states_at_the_fermi_level_per_eV_per_atom": 0.36, "mean_states_per_eV_per_atom_in_ranges_from_the_fermi_level": {"−1.5 to 0 eV": 0.35, "−0.3 to 0 eV": 0.39, "0 to 0.3 eV": 0.37, "0 to 1.5 eV": 0.48}, "shares_at_the_fermi_level_percent": {"Pd 4d": 26, "Ba 5d": 25, "Al 3p": 22, "the rest": 27}, "states_at_the_fermi_level_per_eV_per_atom_of_its_element": {"Ba 5d": 0.36, "Pd 4d": 0.16, "Al 3p": 0.48}}, "ground_state": {"method": "r²SCAN", "program": "our DFT code", "energy_above_hull_meV_per_atom": 10, "magnetic_order": "none"}, "notes_on_the_results": {"notes": ["Within 1.5 eV of the Fermi level the density of states, per eV and atom and averaged over about 0.1 eV, is highest (0.65) at the lower end of that range. Within 1.5 eV of the Fermi level it is lowest (0.20) at −1.10 eV."]}, "run_times": {"this_property": ["Our DFT code, r²SCAN single point with density of states, 2 runs (12 atoms, 7×7×7 k-mesh, 14×14×14 k-mesh for the density of states): 36 to 40 s each on 16 vCPUs (AMD EPYC).", "Of these, the runs added for the analysis of the shells (methods run: r²SCAN) used 9.6 vCPU-minutes.", "Of these, the runs added for the analysis of the Fermi level (methods run: r²SCAN) used 11 vCPU-minutes.", "A calculation may also rest on runs that weren't added for it."]}}